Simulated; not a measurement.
{"formula": "Hf2NiSn", "space_group": "P2_1/m", "property": "orbital make-up of the electronic states", "method": {"name": "r²SCAN, with Löwdin's projections of the states", "program": "our DFT code", "known_error": "In our tests on 61 crystals, our DFT code and VASP agreed within 0.05 eV on a centre and 1 point on a share nine times in ten, but another choice of orbitals often changes a share by 10 to 60% of itself, and typically moves a centre by 0.1 eV, or by 0.3 for an early metal's d and 0.7 for a metal's p."}, "notes": ["Our DFT code projects the states on free atoms' orbitals, made orthogonal by Löwdin's method, and our own script averages over energy, so counts and shares are approximate.", "A shell's centre is the mean energy of the middle 80% of its filled states, over all its element's atoms, and its marks are the means around their 10% and 90% points. Its count includes its share of the bonds, so a formally empty shell has one too.", "Energies are from the Fermi level, and states are counted down to −12 eV, or −17 for Hf 5d, Sn 5s and Sn 5p. A shell may have gaps between its marks, so its centre is a mean and needn't be a level. Weight in a distant band can pull a mark far out, and the centre too.", "Densities of states are of both spins, and are converged to about 5%, except beside narrow peaks and in dips. Those at the Fermi level are averaged over about 0.1 eV, so beside a steep edge they take in its tail.", "The rest of the states lies in shells that aren't named, such as most elements' outer s, or in no orbital, as between the atoms. Most metals' empty p shells aren't projected on, so their neighbours' counts and shares take in part of that weight.", "These states are calculated without spin–orbit coupling, which would split Hf 5d and Sn 5p."], "values": {"filled_shells": {"Hf 5d": {"electrons_per_atom": 3.0, "centre_eV": -2.08, "lower_mark_eV": -5.1, "upper_mark_eV": -0.3}, "Ni 3d": {"electrons_per_atom": 8.7, "centre_eV": -2.52, "lower_mark_eV": -3.3, "upper_mark_eV": -1.5}, "Sn 5s": {"electrons_per_atom": 1.3, "centre_eV": -8.06, "lower_mark_eV": -9.5, "upper_mark_eV": -3.6}, "Sn 5p": {"electrons_per_atom": 3.2, "centre_eV": -2.99, "lower_mark_eV": -5.4, "upper_mark_eV": -0.8}}, "states_at_the_fermi_level_per_eV_per_atom": 0.61, "mean_states_per_eV_per_atom_in_ranges_from_the_fermi_level": {"−1.5 to 0 eV": 0.74, "−0.3 to 0 eV": 0.76, "0 to 0.3 eV": 0.7, "0 to 1.5 eV": 0.63}, "shares_at_the_fermi_level_percent": {"Hf 5d": 65, "Ni 3d": 18, "Sn 5p": 8, "Sn 5s": 1, "the rest": 8}, "states_at_the_fermi_level_per_eV_per_atom_of_its_element": {"Hf 5d": 0.79, "Ni 3d": 0.44, "Sn 5s": 0.013, "Sn 5p": 0.2}}, "structure": {"cell": {"a": 5.64, "b": 3.702, "c": 7.809, "beta": 107.5}, "sites": [["Hf", "2e", 0.1665, 0.25, 0.4023], ["Hf", "2e", 0.7525, 0.25, 0.947], ["Ni", "2e", 0.1201, 0.25, 0.8], ["Sn", "2e", 0.6164, 0.25, 0.2929]], "relaxed_in": "r²SCAN", "starting_structure": "a guess, made by putting other elements into a known structure and scaling its cell"}, "ground_state": {"method": "r²SCAN", "program": "our DFT code", "energy_above_hull_meV_per_atom": 140, "magnetic_order": "none"}, "notes_on_the_results": {"notes": ["Within 1.5 eV of the Fermi level the density of states, per eV and atom and averaged over about 0.1 eV, is highest (0.97) at −0.35 eV. Within 1.5 eV of the Fermi level it is lowest (0.38) at the upper end of that range."]}, "run_times": {"this_property": ["Our DFT code, r²SCAN single point with density of states (8 atoms, 350 k-points, 1,944-point k-mesh for the density of states): 94 s on 16 vCPUs (Intel Xeon)."]}}